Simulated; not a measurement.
{"formula": "Sr2Pt3O9", "space_group": "I23", "property": "phonon spectrum", "method": {"name": "harmonic phonons by finite displacements in r²SCAN", "program": "The DFT code for the forces and phonopy 4.13 for the interpolation, with our own scripts for the force constants and sums", "known_error": "In our tests on crystals that r²SCAN makes magnetic metals, the highest optical frequency at Γ, without any longitudinal shift, was typically 4% from the measured one and at worst 19% (12 crystals), but it gave a stable ferromagnet (hcp Co) a large imaginary mode in two programs."}, "notes": ["The force constants are from frozen waves at 3 distinct wavevectors, on a superlattice that is at least 16 Å across.", "The electrons are smeared by 0.15 eV, which weakens any anomaly that comes from the Fermi surface.", "The sums over the modes are given whether or not the crystal survives to each temperature, and leave out anharmonicity, thermal expansion, the electrons' part and the spins' part.", "The k-points can move a metal's low modes far: in our tests a denser mesh raised one by half in one metal, and made a large imaginary one real in another.", "The spectrum is that of this magnetic state, and weak moments that the real metal lacks could hide an instability.", "An instability that the Fermi surface causes between the calculated wavevectors could be missed, as could a weak one to a uniform strain.", "The Debye temperature is that of a Debye spectrum with the same mean frequency, and can lie far from the usual one, which rests on the sound waves.", "The dispersion's lines are in the reciprocal axes of the conventional cell, and run from Γ up to the wave that doubles the primitive cell. A point with * is interpolated, which is least sure for the lowest branches, and can make a real mode imaginary.", "The values leave out spin–orbit coupling.", "The remaining notes are on the crystal's structure and ground state.", "Without a U, r²SCAN can turn an insulating oxide or halide with moments into a metal.", "r²SCAN can give a metal moments that are too large, or that the real one lacks, and can choose the wrong order."], "caution": "Some of these results are doubtful; see the notes after them.", "values": {"has_imaginary_modes": false, "highest_frequency_cm-1": 669, "optical_frequencies_at_gamma_cm-1": [80, 81, 81, 81, 110, 110, 110, 122, 122, 122, 124, 124, 135, 135, 135, 152, 152, 152, 162, 162, 162, 174, 174, 174, 207, 242, 242, 256, 256, 256, 279, 292, 292, 292, 362, 362, 362, 364, 364, 381, 381, 381, 398, 398, 398, 442, 442, 442, 471, 471, 471, 486, 486, 486, 487, 487, 495, 495, 495, 502, 543, 543, 543, 544, 544, 553, 585, 585, 585, 638, 638, 638, 648, 648, 648, 657, 657, 657, 663, 663, 669], "frequencies_at_zone_boundary_cm-1": {"N": [46, 61, 65, 73, 75, 77, 86, 92, 93, 105, 106, 114, 118, 119, 128, 128, 132, 140, 143, 146, 156, 159, 165, 172, 177, 181, 184, 220, 232, 241, 244, 253, 253, 293, 297, 300, 320, 340, 356, 362, 364, 367, 376, 382, 385, 394, 395, 404, 419, 424, 446, 466, 467, 474, 476, 494, 495, 496, 498, 500, 500, 514, 520, 540, 541, 543, 546, 547, 553, 564, 571, 597, 634, 635, 642, 651, 653, 653, 654, 660, 662, 665, 667, 668], "H": [62, 62, 62, 62, 62, 62, 87, 87, 87, 96, 113, 113, 113, 122, 122, 122, 134, 134, 158, 158, 158, 169, 169, 169, 179, 179, 179, 221, 221, 251, 258, 258, 258, 293, 293, 293, 316, 316, 358, 358, 358, 384, 384, 384, 393, 393, 393, 405, 442, 442, 442, 466, 466, 466, 481, 481, 481, 484, 484, 494, 494, 494, 512, 540, 540, 540, 543, 543, 552, 594, 594, 594, 639, 639, 639, 654, 654, 654, 655, 655, 655, 664, 666, 666]}, "dispersion_cm-1": {"(ζ, 0, 0)": {"ζ = 0": [0, 0, 0, 80, 81, 81, 81, 110, 110, 110, 121, 121, 121, 124, 124, 135, 135, 135, 152, 152, 152, 162, 162, 162, 174, 174, 174, 207, 242, 242, 256, 256, 256, 279, 292, 292, 292, 362, 362, 362, 365, 365, 381, 381, 381, 398, 398, 398, 442, 442, 442, 471, 471, 471, 486, 486, 486, 487, 487, 495, 495, 495, 502, 543, 543, 543, 544, 544, 553, 585, 585, 585, 638, 638, 638, 648, 648, 648, 657, 657, 657, 663, 663, 669], "ζ = 1/2*": [37, 40, 61, 74, 77, 82, 90, 96, 98, 99, 102, 107, 115, 118, 130, 136, 137, 139, 150, 151, 154, 161, 167, 169, 171, 178, 184, 216, 232, 246, 249, 252, 258, 291, 292, 300, 306, 343, 355, 359, 367, 375, 376, 384, 386, 391, 401, 401, 423, 440, 443, 466, 468, 474, 480, 480, 488, 493, 495, 496, 498, 505, 518, 540, 542, 543, 543, 545, 551, 572, 590, 592, 635, 639, 641, 650, 651, 653, 655, 656, 662, 664, 666, 668], "ζ = 1": [62, 62, 62, 62, 62, 62, 87, 87, 87, 96, 113, 113, 113, 122, 122, 122, 134, 134, 158, 158, 158, 169, 169, 169, 179, 179, 179, 221, 221, 251, 258, 258, 258, 293, 293, 293, 316, 316, 358, 358, 358, 384, 384, 384, 393, 393, 393, 405, 442, 442, 442, 466, 466, 466, 481, 481, 481, 484, 484, 494, 494, 494, 512, 540, 540, 540, 543, 543, 552, 594, 594, 594, 639, 639, 639, 654, 654, 654, 655, 655, 655, 664, 666, 666]}, "(ζ, ζ, 0)": {"ζ = 0": [0, 0, 0, 80, 81, 81, 81, 110, 110, 110, 121, 121, 121, 124, 124, 135, 135, 135, 152, 152, 152, 162, 162, 162, 174, 174, 174, 207, 242, 242, 256, 256, 256, 279, 292, 292, 292, 362, 362, 362, 365, 365, 381, 381, 381, 398, 398, 398, 442, 442, 442, 471, 471, 471, 486, 486, 486, 487, 487, 495, 495, 495, 502, 543, 543, 543, 544, 544, 553, 585, 585, 585, 638, 638, 638, 648, 648, 648, 657, 657, 657, 663, 663, 669], "ζ = 1/4*": [26, 37, 48, 75, 78, 81, 91, 95, 103, 105, 110, 116, 121, 124, 127, 128, 135, 142, 146, 152, 153, 161, 166, 167, 172, 177, 180, 214, 238, 242, 249, 252, 257, 289, 294, 297, 302, 354, 359, 362, 364, 368, 378, 382, 383, 394, 396, 402, 430, 433, 445, 465, 468, 471, 482, 490, 492, 495, 497, 497, 501, 503, 506, 541, 542, 543, 544, 547, 551, 577, 579, 592, 634, 636, 641, 649, 651, 652, 656, 658, 659, 664, 665, 668], "ζ = 1/2": [46, 61, 65, 73, 75, 77, 86, 92, 93, 105, 106, 114, 118, 119, 128, 128, 132, 140, 143, 146, 156, 159, 165, 172, 177, 181, 184, 220, 232, 241, 244, 253, 253, 293, 297, 300, 320, 340, 356, 362, 364, 367, 376, 382, 385, 394, 395, 404, 419, 424, 446, 466, 467, 474, 476, 494, 495, 496, 498, 500, 500, 514, 520, 540, 541, 543, 546, 547, 553, 564, 571, 597, 634, 635, 642, 651, 653, 653, 654, 660, 662, 665, 667, 668]}, "(ζ, ζ, ζ)": {"ζ = 0": [0, 0, 0, 80, 81, 81, 81, 110, 110, 110, 121, 121, 121, 124, 124, 135, 135, 135, 152, 152, 152, 162, 162, 162, 174, 174, 174, 207, 242, 242, 256, 256, 256, 279, 292, 292, 292, 362, 362, 362, 365, 365, 381, 381, 381, 398, 398, 398, 442, 442, 442, 471, 471, 471, 486, 486, 486, 487, 487, 495, 495, 495, 502, 543, 543, 543, 544, 544, 553, 585, 585, 585, 638, 638, 638, 648, 648, 648, 657, 657, 657, 663, 663, 669], "ζ = 1/2*": [60, 64, 73, 73, 73, 80, 84, 84, 84, 114, 114, 114, 116, 118, 130, 132, 132, 132, 141, 141, 141, 159, 173, 177, 177, 177, 188, 230, 230, 230, 249, 249, 249, 299, 299, 299, 343, 343, 343, 355, 363, 365, 379, 379, 379, 399, 399, 399, 418, 420, 430, 469, 469, 469, 498, 498, 498, 500, 500, 500, 514, 514, 514, 543, 543, 543, 550, 550, 550, 555, 559, 592, 634, 635, 641, 653, 653, 653, 661, 661, 661, 667, 667, 667], "ζ = 1": [62, 62, 62, 62, 62, 62, 87, 87, 87, 96, 113, 113, 113, 122, 122, 122, 134, 134, 158, 158, 158, 169, 169, 169, 179, 179, 179, 221, 221, 251, 258, 258, 258, 293, 293, 293, 316, 316, 358, 358, 358, 384, 384, 384, 393, 393, 393, 405, 442, 442, 442, 466, 466, 466, 481, 481, 481, 484, 484, 494, 494, 494, 512, 540, 540, 540, 543, 543, 552, 594, 594, 594, 639, 639, 639, 654, 654, 654, 655, 655, 655, 664, 666, 666]}}, "density_of_states": {"bin_width_cm-1": 40, "percent_of_modes": [1, 6, 9, 9, 7, 3, 5, 4, 4, 9, 4, 5, 10, 7, 4, 2, 12]}, "mean_frequency_cm-1": 358, "mean_frequency_by_element_cm-1": {"Sr": 117, "Pt": 200, "O": 464}, "debye_temperature_of_the_mean_frequency_K": 686, "widest_gap_cm-1": 37, "branch_groups": [{"branches": 27, "range_cm-1": [0, 188], "kinetic_energy_percent": {"Pt": 46, "Sr": 43, "O": 11}}, {"branches": 6, "range_cm-1": [207, 259], "kinetic_energy_percent": {"O": 55, "Pt": 43}}, {"branches": 15, "range_cm-1": [279, 405], "kinetic_energy_percent": {"O": 92}}, {"branches": 3, "range_cm-1": [418, 446], "kinetic_energy_percent": {"O": 95}}, {"branches": 12, "range_cm-1": [464, 520], "kinetic_energy_percent": {"O": 94}}, {"branches": 9, "range_cm-1": [540, 597], "kinetic_energy_percent": {"O": 92}}, {"branches": 3, "range_cm-1": [634, 642], "kinetic_energy_percent": {"O": 95}}, {"branches": 9, "range_cm-1": [648, 669], "kinetic_energy_percent": {"O": 96}}], "zero_point_energy_meV_per_atom": 66.5, "vibrational_free_energy_meV_per_atom": {"50 K": 66, "100 K": 64, "200 K": 54, "298 K": 37, "600 K": -52, "1000 K": -225}, "vibrational_entropy_J_per_K_mol_atoms": {"50 K": 1.8, "100 K": 5.7, "200 K": 13.5, "298 K": 20.3, "600 K": 35.2, "1000 K": 47.3}, "isochoric_heat_capacity_J_per_K_mol_atoms": {"50 K": 3.6, "100 K": 8.0, "200 K": 14.9, "298 K": 18.9, "600 K": 23.1, "1000 K": 24.2}, "isochoric_specific_heat_at_298_K_J_per_g_K": 0.293, "mean_on_site_force_constant_N_per_m": {"Sr": 85, "Pt": 694, "O": 223}, "rms_displacement_along_one_axis_at_298_K_Å": {"Sr": 0.1, "Pt": 0.06, "O": 0.081}, "rms_displacement_along_one_axis_at_0_K_Å": {"Sr": 0.044, "Pt": 0.026, "O": 0.053}}, "structure": {"cell": {"a": 9.285}, "sites": [["Sr", "8c", 0.1979, 0.1979, 0.1979], ["Pt", "12e", 0.3425, 0.5, 0], ["O", "12d", 0.3536, 0, 0], ["O", "24f", 0.0194, 0.3316, 0.7114]], "relaxed_in": "r²SCAN", "starting_structure": "a guess, made by putting other elements into another crystal's structure, and relaxing or resizing it with learned potentials"}, "ground_state": {"method": "r²SCAN", "program": "dft", "energy_above_hull_meV_per_atom": 0, "magnetic_order": "ferromagnetic", "kind_of_order_is_decided_in_this_method": false}, "notes_on_the_results": {"notes": ["The zone's boundary is listed only where a wave doubles the cell. The softest mode there has 61% of its kinetic energy on Pt, 22% on Sr and 16% on O, and moves the atoms mostly across the wavevector.", "It's calculated as a metal, without LO–TO splitting, so if the real crystal has a gap, the top of each band of modes may be too low.", "The forces are those of its calculated ferromagnetic order at 0 K.", "The remaining notes are on the crystal's structure and ground state.", "The magnetic order is undecided, since the lowest states are too close to rank with confidence.", "The ground state's Fermi level lies about 0.5 eV below a gap of about 1.7 eV, with 4 holes between them for every 28 atoms."]}, "run_times": {"this_property": ["r²SCAN single point, 67 runs (spin-polarised): from 28 s (28 atoms, 128 k-points) to 3.8 min (56 atoms, 64 k-points) on 16 vCPUs (AMD EPYC), summing to 2.5 h.", "phonopy, phonon spectrum and thermal properties from given force constants (28 atoms): 2 s on 4 vCPUs (AMD EPYC).", "phonopy, phonon density of states from given force constants (28 atoms): 2 s on 4 vCPUs (AMD EPYC).", "phonopy, phonon dispersion from given force constants (28 atoms): 1 s on 4 vCPUs (AMD EPYC).", "Together these used 41 vCPU-hours."]}}